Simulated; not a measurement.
{"series": "The (111) films of Pt (fcc), with O on the upper face", "what_changes": "the thickness", "about": "These values are gathered from the members' own records, and the series may have further members that aren't given here. A pair of members is compared in the methods that have both. The methods disagree on it if two put it in opposite orders, each by more than any stated margin, and it's otherwise too close to tell if one is within that margin. Signs are counted likewise. A percentage is null where the mean size is within the margin. Agreement between methods doesn't show that they're right.", "quantities": [{"quantity": "the ballistic conductance per area along [10-1], in 1/(fΩ m²)", "methods_and_checks": ["Plane-wave DFT in VASP, for perfect, free-standing cuts through the crystal, relaxed in PBEsol, and scaled to each other method's lattice. The cover has one atom in every 2 repeats of the bare film, or 7.5 per nm². It's perfectly ordered, so it changes the bands but scatters nothing. Its atoms lie 2.8 Å apart, in rows that are 4.8 Å apart and run at 60° to [10-1] and 30° to [1-21]. PBEsol+SOC has spin–orbit coupling. Sizes are nominal. The ballistic conductance counts the open channels at 300 K, and isn't a resistivity. It hasn't been checked against measurements."], "members": [{"member": "0.68 nm, of Pt6O", "PBEsol": 0.973, "r²SCAN": 0.947, "RPBE": 0.94, "PBEsol+SOC": 0.947}, {"member": "1.13 nm, of Pt10O", "PBEsol": 1.15, "r²SCAN": 1.07, "RPBE": 1.08, "PBEsol+SOC": 0.984}], "agreement": {"margin": 0.06, "all methods": {"on_each_member's_sign": {"agree": 2, "disagree": 0}, "on_each_pair's_order": {"agree": 0, "disagree": 0, "too_close_to_tell": 1}}, "r²SCAN against PBEsol": {"on_each_member's_sign": {"agree": 2, "disagree": 0}, "on_each_pair's_order": {"agree": 1, "disagree": 0}, "mean_difference": -0.053, "mean_absolute_difference_as_percent_of_the_mean_size": 5.0, "mean_absolute_difference_in_changes_between_members_as_percent_of_their_mean_size": 30.5}, "RPBE against PBEsol": {"on_each_member's_sign": {"agree": 2, "disagree": 0}, "on_each_pair's_order": {"agree": 1, "disagree": 0}, "mean_difference": -0.0515, "mean_absolute_difference_as_percent_of_the_mean_size": 4.9, "mean_absolute_difference_in_changes_between_members_as_percent_of_their_mean_size": 20.9}, "PBEsol+SOC against PBEsol": {"on_each_member's_sign": {"agree": 2, "disagree": 0}, "on_each_pair's_order": {"agree": 0, "disagree": 0, "too_close_to_tell": 1}, "mean_difference": -0.096, "mean_absolute_difference_as_percent_of_the_mean_size": 9.0, "mean_absolute_difference_in_changes_between_members_as_percent_of_their_mean_size": 79.1}}}, {"quantity": "the ballistic conductance per area along [1-21], in 1/(fΩ m²)", "methods_and_checks": ["Plane-wave DFT in VASP, for perfect, free-standing cuts through the crystal, relaxed in PBEsol, and scaled to each other method's lattice. The cover has one atom in every 2 repeats of the bare film, or 7.5 per nm². It's perfectly ordered, so it changes the bands but scatters nothing. Its atoms lie 2.8 Å apart, in rows that are 4.8 Å apart and run at 60° to [10-1] and 30° to [1-21]. PBEsol+SOC has spin–orbit coupling. Sizes are nominal. The ballistic conductance counts the open channels at 300 K, and isn't a resistivity. It hasn't been checked against measurements."], "members": [{"member": "0.68 nm, of Pt6O", "PBEsol": 1.01, "r²SCAN": 0.976, "RPBE": 0.969, "PBEsol+SOC": 1.02}, {"member": "1.13 nm, of Pt10O", "PBEsol": 1.21, "r²SCAN": 1.14, "RPBE": 1.14, "PBEsol+SOC": 1.09}], "agreement": {"margin": 0.06, "all methods": {"on_each_member's_sign": {"agree": 2, "disagree": 0}, "on_each_pair's_order": {"agree": 1, "disagree": 0}}, "r²SCAN against PBEsol": {"on_each_member's_sign": {"agree": 2, "disagree": 0}, "on_each_pair's_order": {"agree": 1, "disagree": 0}, "mean_difference": -0.052, "mean_absolute_difference_as_percent_of_the_mean_size": 4.7, "mean_absolute_difference_in_changes_between_members_as_percent_of_their_mean_size": 18.0}, "RPBE against PBEsol": {"on_each_member's_sign": {"agree": 2, "disagree": 0}, "on_each_pair's_order": {"agree": 1, "disagree": 0}, "mean_difference": -0.0555, "mean_absolute_difference_as_percent_of_the_mean_size": 5.0, "mean_absolute_difference_in_changes_between_members_as_percent_of_their_mean_size": 14.5}, "PBEsol+SOC against PBEsol": {"on_each_member's_sign": {"agree": 2, "disagree": 0}, "on_each_pair's_order": {"agree": 1, "disagree": 0}, "mean_difference": -0.055, "mean_absolute_difference_as_percent_of_the_mean_size": 5.9, "mean_absolute_difference_in_changes_between_members_as_percent_of_their_mean_size": 65.0}}}, {"quantity": "the adsorption energy over half a molecule, in eV", "methods_and_checks": ["Plane-wave DFT in VASP, for perfect, free-standing cuts through the crystal, relaxed in PBEsol, and scaled to each other method's lattice. The cover has one atom in every 2 repeats of the bare film, or 7.5 per nm². It's perfectly ordered, so it changes the bands but scatters nothing. Its atoms lie 2.8 Å apart, in rows that are 4.8 Å apart and run at 60° to [10-1] and 30° to [1-21]. PBEsol+SOC has spin–orbit coupling. Sizes are nominal. The ballistic conductance counts the open channels at 300 K, and isn't a resistivity. It hasn't been checked against measurements."], "members": [{"member": "0.68 nm, of Pt6O", "PBEsol": -1.28, "r²SCAN": -1.2, "RPBE": -0.8}, {"member": "1.13 nm, of Pt10O", "PBEsol": -1.14, "r²SCAN": -1.06, "RPBE": -0.68}], "agreement": {"margin": 0.03, "all methods": {"on_each_member's_sign": {"agree": 2, "disagree": 0}, "on_each_pair's_order": {"agree": 1, "disagree": 0}}, "r²SCAN against PBEsol": {"on_each_member's_sign": {"agree": 2, "disagree": 0}, "on_each_pair's_order": {"agree": 1, "disagree": 0}, "mean_difference": 0.08, "mean_absolute_difference_as_percent_of_the_mean_size": 6.6, "mean_absolute_difference_in_changes_between_members_as_percent_of_their_mean_size": 0.0}, "RPBE against PBEsol": {"on_each_member's_sign": {"agree": 2, "disagree": 0}, "on_each_pair's_order": {"agree": 1, "disagree": 0}, "mean_difference": 0.47, "mean_absolute_difference_as_percent_of_the_mean_size": 38.8, "mean_absolute_difference_in_changes_between_members_as_percent_of_their_mean_size": 14.3}}}]}